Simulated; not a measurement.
{"property": "how strain changes a point defect's energies", "host": "wurtzite GaN", "formula": "GaN", "defect": "Cd on a site of Ga paired with Fe on a site of Ga", "symbol": "Cd_Ga–Fe_Ga", "method": "Plane-wave PAW DFT, in a supercell of 300 sites with one k-point at Γ, Gaussian smearing of 0.01 eV and no symmetry, at 0 K and without vibrations, dispersion or spin–orbit coupling. Each charge starts from its own lowest site, structure and spin, which a search of many sites, rebonded shapes and random moves had found in r²SCAN and HSE06, without strain and with an older build. HSE06 relaxed the atoms to 0.005 eV/Å without strain, and to 0.01 at each strain of the series. DD-r²SCAN and r²SCAN each moved the atoms again, without strain. Each method has its own lattice and elastic constants, and its cutoff's middle is 510 eV in HSE06, 570 eV in DD-r²SCAN and 570 eV in r²SCAN. DD-r²SCAN is a dielectric-dependent global hybrid on r²SCAN, whose 18.4% of exact exchange is the inverse of r²SCAN's optical permittivity. G₀W₀ gives only the slope of the host's gap, on r²SCAN's orbitals and lattice and among 6×6×2 k-points, and warned that its gap or screening isn't converged. Each relaxed cell was searched for lower electronic states, with an open shell's net spin held. A strained one starts from the unstrained structure and magnetic order, so another form may come lower under strain. Dipoles come from the stress less the perfect supercell's, averaged over the defect's own symmetry. Charged formation energies have Kumagai and Oba's correction, with r²SCAN's static permittivity and its slope in the strain. Their dipoles take the band edge's own slope, in place of the program's estimated offset.", "known_error": "Against measurements, and as a share of their mean size, HSE06 missed the volumes of 12 dopants in Si, Ge, GaAs and diamond by 20% on average, the pressure shifts of 16 levels in Si, Ge, GaAs and InP by 19%, and the traceless dipoles of 6 defects in Si and diamond by 26%, with every clear sign right. Most of those levels' shifts are largely the band's own. No other host was checked, and so no oxide or nitride.", "definitions": "Strain and stress are positive in tension. The conventional cell's a lies along x and its b in the plane of x and y, and tensors are listed as xx, yy, zz, yz, xz and xy. The elastic dipole is minus the formation energy's slope in the strain, with the atoms' chemical potentials fixed. The relaxation volume is that energy's slope in the pressure, where 1 Å³ is 6.24 meV/GPa. It's the crystal's change of volume at a fixed number of sites. An atom's listed neighbours are only its nearest, and may leave out bonds that are over about a tenth longer. A charged defect's values depend on where its electrons go, and have the Fermi level tied to the valence band's top unless they name the conduction band. Where a strain splits either edge, dipoles and slopes take its mean, while the series takes the highest valence state and the lowest conduction one. Under biaxial strain the crystal is a film on the named plane with a free face, and under uniaxial stress a bar along the named direction with free sides, both by linear elasticity. Slopes are for the printed orientation under each equivalent plane or direction. The series takes at each sign the one that lowers the energy most, as if the defect could turn. Each charge is oriented and turned by itself, so the difference of two charges' printed slopes needn't be a level's. The values hold only for the printed form and its copies under the host's symmetry. Any form on an unlike site or along an unlike bond (basal instead of along c, or the reverse) wasn't strained, though it can lie close in energy and have slopes of the other sign.", "notes": ["At the charge +1: Another spin lay close in the search, so the spin is uncertain."], "host_crystal": {"space_group": "P6_3mc", "a_b_c_Å": {"HSE06": [3.185, 3.185, 5.178], "DD-r²SCAN": [3.171, 3.171, 5.157], "r²SCAN": [3.184, 3.184, 5.184]}, "volume_per_atom_Å3": {"HSE06": 11.37, "DD-r²SCAN": 11.23, "r²SCAN": 11.38}, "bulk_modulus_GPa": {"HSE06": 199, "DD-r²SCAN": 209, "r²SCAN": 196}, "elastic_constants_in_HSE06_GPa": {"C11": 368, "C12": 134, "C13": 96, "C33": 402, "C44": 101, "C66": 117}, "band_gap_eV": {"HSE06": 3.22, "DD-r²SCAN": 3.81, "r²SCAN": 2.37}, "gap_under_pressure_meV_per_GPa": {"HSE06": 38.6, "DD-r²SCAN": 37.6, "r²SCAN": 35.7, "G₀W₀": 46.2}, "dipole_to_add_per_unit_charge_for_the_conduction_band_in_HSE06_eV": [5.9, 5.9, 11.2, 0.0, 0.0, 0.0]}, "states": [{"charge": 1, "net_spin_μB": 3, "structure_in_HSE06": {"point_group_within_0.04_Å": "1", "in_words": "One Cd has 4 N at 2.13 to 2.22 Å, and lies on a site of Ga, which in the perfect crystal has 4 neighbours at a mean 1.95 Å. One Fe has 4 N at 1.85 to 1.95 Å, and lies on a site of Ga, which in the perfect crystal has 4 neighbours at a mean 1.95 Å. The largest moments, in μB, are 3.66 on Fe, -0.39 on N, -0.11 on N and 0.10 on N.", "nearest_atoms_Å": ["Cd -0.78 0.47 1.30", "Fe 0.78 -0.47 -1.30", "N 0.99 -0.61 0.53", "N 2.35 0.47 -1.90", "N 0.76 -2.30 -1.90", "N -0.81 0.45 -1.93", "N -0.82 0.43 3.44", "N -0.83 2.48 0.57", "N -2.60 -0.57 0.58"]}, "Bader_charges_and_volumes_in_HSE06": "Cd +1.04 e and 15.3 Å³; Fe +1.60 e and 9.1 Å³; the perfect host's Ga +1.69 e and 9.1 Å³; the perfect host's N -1.69 e and 13.7 Å³", "elastic_dipole_eV": {"HSE06": [11.0, 12.0, 8.5, -2.1, 1.2, -1.2], "DD-r²SCAN": [12.2, 13.4, 9.3, -2.1, 1.0, -1.1], "r²SCAN": [8.3, 11.5, 8.0, -2.2, 0.3, -0.8]}, "relaxation_volume_Å3": {"HSE06": 8.4, "DD-r²SCAN": 8.9, "r²SCAN": 7.6}, "relaxation_volume_with_the_Fermi_level_at_the_conduction_band_Å3": {"HSE06": 14.6, "DD-r²SCAN": 14.9, "r²SCAN": 13.3}, "slopes_of_the_formation_energy": {"meV_per_%_of_biaxial_strain": {"(0 0 1)": {"HSE06": -189, "DD-r²SCAN": -211, "r²SCAN": -161}}, "meV_per_%_of_strain_under_uniaxial_stress": {"[1 0 0]": {"HSE06": -58, "DD-r²SCAN": -63, "r²SCAN": -33}, "[1 1 0]": {"HSE06": -54, "DD-r²SCAN": -62, "r²SCAN": -55}, "[0 1 0]": {"HSE06": -81, "DD-r²SCAN": -88, "r²SCAN": -75}}}}, {"charge": 0, "net_spin_μB": 4, "structure_in_HSE06": {"point_group_within_0.04_Å": "1", "in_words": "One Cd has 4 N at 2.15 to 2.23 Å, and lies on a site of Ga, which in the perfect crystal has 4 neighbours at a mean 1.95 Å. One Fe has 4 N at 1.85 to 1.96 Å, and lies on a site of Ga, which in the perfect crystal has 4 neighbours at a mean 1.95 Å. The largest moments, in μB, are 3.71 on Fe, 0.16 on N, 0.16 on N and -0.11 on N.", "nearest_atoms_Å": ["Fe 1.60 -0.01 -0.01", "Cd -1.60 0.01 0.01", "N 0.23 -1.04 -0.72", "N 3.15 -0.93 -0.65", "N 1.58 1.84 -0.64", "N 1.58 -0.01 1.94", "N -1.60 2.04 -0.71", "N -1.60 -0.01 2.17", "N -3.35 -1.03 -0.71"]}, "Bader_charges_and_volumes_in_HSE06": "Cd +1.02 e and 15.2 Å³; Fe +1.60 e and 9.2 Å³", "elastic_dipole_eV": {"HSE06": [6.5, 12.2, 12.0, 0.1, 0.0, 0.1], "DD-r²SCAN": [7.3, 13.0, 12.8, 0.1, 0.0, 0.1], "r²SCAN": [6.0, 11.4, 11.5, 0.0, -0.1, -0.1]}, "relaxation_volume_Å3": {"HSE06": 8.2, "DD-r²SCAN": 8.5, "r²SCAN": 7.9}, "slopes_of_the_formation_energy": {"meV_per_%_of_biaxial_strain": {"(0 0 1)": {"HSE06": -129, "DD-r²SCAN": -141, "r²SCAN": -120}}, "meV_per_%_of_strain_under_uniaxial_stress": {"[1 0 0]": {"HSE06": -6, "DD-r²SCAN": -10, "r²SCAN": -5}, "[1 1 0]": {"HSE06": -64, "DD-r²SCAN": -68, "r²SCAN": -58}, "[0 1 0]": {"HSE06": -62, "DD-r²SCAN": -65, "r²SCAN": -59}}}}, {"charge": -1, "net_spin_μB": 5, "structure_in_HSE06": {"point_group_within_0.04_Å": "m", "in_words": "One Fe has 4 N at 1.90 to 1.99 Å, and lies on a site of Ga, which in the perfect crystal has 4 neighbours at a mean 1.95 Å. One Cd has 4 N at 2.17 to 2.18 Å, and lies on a site of Ga, which in the perfect crystal has 4 neighbours at a mean 1.95 Å. The largest moments, in μB, are 4.03 on Fe, 0.20 on N, 0.15 on N and 0.15 on N.", "nearest_atoms_Å": ["Fe -0.80 0.46 -1.30", "Cd 0.80 -0.46 1.30", "N -0.99 0.57 0.59", "N -0.79 2.33 -1.94", "N -2.41 -0.48 -1.94", "N 0.84 -0.48 -1.92", "N 0.81 -2.52 0.60", "N 2.59 0.56 0.59", "N 0.81 -0.47 3.48"]}, "Bader_charges_and_volumes_in_HSE06": "Fe +1.60 e and 9.4 Å³; Cd +1.01 e and 15.2 Å³", "elastic_dipole_eV": {"HSE06": [11.5, 11.4, 12.7, 0.2, -0.4, -0.1], "DD-r²SCAN": [12.2, 12.1, 13.4, 0.2, -0.4, -0.1], "r²SCAN": [10.9, 10.8, 12.6, 0.2, -0.4, -0.1]}, "relaxation_volume_Å3": {"HSE06": 9.6, "DD-r²SCAN": 9.7, "r²SCAN": 9.3}, "relaxation_volume_with_the_Fermi_level_at_the_conduction_band_Å3": {"HSE06": 3.4, "DD-r²SCAN": 3.6, "r²SCAN": 3.6}, "slopes_of_the_formation_energy": {"meV_per_%_of_biaxial_strain": {"(0 0 1)": {"HSE06": -168, "DD-r²SCAN": -178, "r²SCAN": -159}}, "meV_per_%_of_strain_under_uniaxial_stress": {"[1 0 0], [0 1 0]": {"HSE06": -58, "DD-r²SCAN": -61, "r²SCAN": -54}, "[1 1 0]": {"HSE06": -56, "DD-r²SCAN": -59, "r²SCAN": -52}}}}], "levels": [{"transition": "(+1/0)", "notes": ["These charges' lowest forms are different centres, on unlike sites, along unlike axes or with their parts exchanged. So this level and its shifts hold only if the defect can move from one to the other."], "above_the_valence_band_eV": {"HSE06": 0.07, "DD-r²SCAN": 0.29, "r²SCAN": 0.07}, "growth_of_its_distance_from_the_valence_band_meV_per_GPa": {"HSE06": -1, "DD-r²SCAN": -3, "r²SCAN": 2}, "growth_of_its_distance_from_the_conduction_band_meV_per_GPa": {"HSE06": 40, "DD-r²SCAN": 40, "r²SCAN": 34}}, {"transition": "(0/-1)", "notes": ["These charges' lowest forms are different centres, on unlike sites, along unlike axes or with their parts exchanged. So this level and its shifts hold only if the defect can move from one to the other."], "above_the_valence_band_eV": {"HSE06": 0.8, "DD-r²SCAN": 0.99, "r²SCAN": 0.74}, "growth_of_its_distance_from_the_valence_band_meV_per_GPa": {"HSE06": 8, "DD-r²SCAN": 7, "r²SCAN": 9}, "growth_of_its_distance_from_the_conduction_band_meV_per_GPa": {"HSE06": 30, "DD-r²SCAN": 30, "r²SCAN": 26}}], "agreement_of_the_methods": "Each of the defect's volumes and slopes has 3 methods. Of the 19 that aren't close to zero, they agree on every sign, and their range is a median 13% of the largest size. They agree on the order of the charges' volumes.", "series_in_HSE06": {"hydrostatic_pressure": {"volume_change_%": [-1.5, 0.0, 1.5], "pressure_GPa": [3.09, 0.0, -2.88], "band_gap_eV": [3.341, 3.225, 3.11], "charge_+1": {"change_in_formation_energy_meV": [156, 0, -156], "the_same_at_the_conduction_band_meV": [272, 0, -271], "mean_distance_from_Cd_to_its_4_nearest_N_Å": [2.165, 2.177, 2.188], "mean_distance_from_Fe_to_its_4_nearest_N_Å": [1.898, 1.91, 1.922]}, "charge_0": {"change_in_formation_energy_meV": [155, 0, -152], "mean_distance_from_Cd_to_its_4_nearest_N_Å": [2.166, 2.178, 2.189], "mean_distance_from_Fe_to_its_4_nearest_N_Å": [1.907, 1.917, 1.928]}, "charge_-1": {"change_in_formation_energy_meV": [180, 0, -176], "mean_distance_from_Fe_to_its_4_nearest_N_Å": [1.952, 1.961, 1.971], "mean_distance_from_Cd_to_its_4_nearest_N_Å": [2.168, 2.179, 2.19]}, "(+1/0)_between_different_centres_above_the_valence_band_eV": [0.073, 0.074, 0.077], "(0/-1)_between_different_centres_above_the_valence_band_eV": [0.828, 0.803, 0.779]}, "biaxial_strain_on_(0 0 1)": {"strain_%": [-2.0, -1.0, 0.0, 1.0, 2.0], "stress_GPa": [-9.77, -4.71, 0.0, 4.37, 8.4], "volume_change_per_unit_strain": 1.52, "band_gap_eV": [3.321, 3.282, 3.225, 3.094, 2.944], "rise_of_the_valence_top_beyond_its_mean_slope_meV": [15, 4, 0, 62, 137], "charge_+1": {"change_in_formation_energy_meV": [312, 168, 0, -143, -300], "the_same_at_the_conduction_band_meV": [408, 225, 0, -274, -581], "mean_distance_from_Cd_to_its_4_nearest_N_Å": [2.15, 2.162, 2.177, 2.191, 2.205], "mean_distance_from_Fe_to_its_4_nearest_N_Å": [1.889, 1.899, 1.91, 1.923, 1.935]}, "charge_0": {"change_in_formation_energy_meV": [232, 123, 0, -135, -280], "mean_distance_from_Cd_to_its_4_nearest_N_Å": [2.154, 2.165, 2.178, 2.191, 2.204], "mean_distance_from_Fe_to_its_4_nearest_N_Å": [1.898, 1.908, 1.917, 1.928, 1.939]}, "charge_-1": {"change_in_formation_energy_meV": [310, 162, 0, -232, -480], "mean_distance_from_Fe_to_its_4_nearest_N_Å": [1.939, 1.95, 1.961, 1.973, 1.985], "mean_distance_from_Cd_to_its_4_nearest_N_Å": [2.155, 2.167, 2.179, 2.192, 2.205]}, "(+1/0)_between_different_centres_above_the_valence_band_eV": [-0.005, 0.029, 0.074, 0.082, 0.095], "notes": ["At -2%, (+1/0) lies in the valence band, so the charge +1 isn't stable in the gap there, though the supercell holds it."], "(0/-1)_between_different_centres_above_the_valence_band_eV": [0.88, 0.842, 0.803, 0.705, 0.602]}, "uniaxial_stress_along_[1 0 0]_unless_another_is_named": {"strain_%": [-1.0, 0.0, 1.0], "stress_GPa": [-3.15, 0.0, 3.02], "volume_change_per_unit_strain": 0.52, "band_gap_eV": [3.206, 3.225, 3.166], "rise_of_the_valence_top_beyond_its_mean_slope_meV": [39, 0, 36], "charge_+1": {"direction": ["[1 1 0]", null, "[0 1 0]"], "change_in_formation_energy_meV": [76, 0, -50], "the_same_at_the_conduction_band_meV": [57, 0, -109], "mean_distance_from_Cd_to_its_4_nearest_N_Å": [2.17, 2.177, 2.181], "mean_distance_from_Fe_to_its_4_nearest_N_Å": [1.907, 1.91, 1.915]}, "charge_0": {"direction": ["[1 0 0]", null, "[1 1 0]"], "change_in_formation_energy_meV": [2, 0, -68], "mean_distance_from_Cd_to_its_4_nearest_N_Å": [2.173, 2.178, 2.182], "mean_distance_from_Fe_to_its_4_nearest_N_Å": [1.916, 1.917, 1.922]}, "charge_-1": {"direction": ["[1 1 0]", null, "[1 0 0]"], "change_in_formation_energy_meV": [14, 0, -96], "mean_distance_from_Fe_to_its_4_nearest_N_Å": [1.957, 1.961, 1.965], "mean_distance_from_Cd_to_its_4_nearest_N_Å": [2.175, 2.179, 2.183]}, "(+1/0)_between_different_centres_above_the_valence_band_eV": [0.001, 0.074, 0.057], "(0/-1)_between_different_centres_above_the_valence_band_eV": [0.815, 0.803, 0.775]}}, "run_times": ["HSE06 relaxation and search for lower states of the perfect supercell, in the DFT code (300 atoms): 44 s on one H100.", "HSE06 relaxation and search for lower states, in the DFT code, 3 runs (300 atoms): 48 to 61 s each on one H100.", "HSE06 relaxations and searches for lower states under strain of the perfect supercell, in the DFT code, 5 runs (300 atoms): 83 to 145 s each on one H200.", "HSE06 relaxations and searches for lower states under strain, in the DFT code, 3 runs (300 atoms): 310 to 498 s each on one H100.", "DD-r²SCAN relaxation and search for lower states of the perfect supercell, in the DFT code (300 atoms): 58 s on one H200.", "DD-r²SCAN relaxation and search for lower states, in the DFT code, 3 runs (300 atoms): 75 to 98 s each on one H100.", "r²SCAN relaxation and search for lower states of the perfect supercell, in the DFT code (300 atoms): 103 s on 32 vCPUs (AMD EPYC).", "r²SCAN relaxation and search for lower states, in the DFT code, 3 runs (300 atoms): 237 to 493 s each on 32 vCPUs (AMD EPYC 9755, Intel Xeon 6975P-C)."]}